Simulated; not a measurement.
{"series": "Defects on a site of O in β-Ga2O3, at the charge +1", "what_changes": "the guest", "about": "These values are gathered from the members' own records, and the series may have further members that aren't given here. A pair of members is compared in the methods that have both. The methods disagree on it if two put it in opposite orders, each by more than any stated margin, and it's otherwise too close to tell if one is within that margin. Signs are counted likewise. A percentage is null where the mean size is within the margin. Agreement between methods doesn't show that they're right.", "quantities": [{"quantity": "the relaxation volume with the Fermi level tied to the conduction band's edge, in Å³", "methods_and_checks": ["Plane-wave PAW DFT, from supercells' stresses, with each method on its own lattice. Against measurements, and as a share of their mean size, HSE06 missed the volumes of 12 dopants in Si, Ge, GaAs and diamond by 20% on average, the pressure shifts of 16 levels in Si, Ge, GaAs and InP by 19%, and the traceless dipoles of 6 defects in Si and diamond by 26%, with every clear sign right. Most of those levels' shifts are largely the band's own. No other host was checked, and so no oxide or nitride."], "members": [{"member": "As on a site of O", "HSE06": 25.4, "DD-r²SCAN": 24.6, "r²SCAN": 24.8}, {"member": "Br on a site of O", "HSE06": 20.8, "DD-r²SCAN": 20.4, "r²SCAN": 20.7}, {"member": "Cl on a site of O", "HSE06": 17.1, "DD-r²SCAN": 16.7, "r²SCAN": 16.9}, {"member": "F on a site of O", "HSE06": 8.9, "DD-r²SCAN": 8.4, "r²SCAN": 8.4}, {"member": "N on a site of O", "HSE06": 10.9, "DD-r²SCAN": 10.7, "r²SCAN": 10.7}, {"member": "P on a site of O", "HSE06": 23.4, "DD-r²SCAN": 22.8, "r²SCAN": 22.8}], "agreement": {"margin": 0.7, "all methods": {"on_each_member's_sign": {"agree": 6, "disagree": 0}, "on_each_pair's_order": {"agree": 15, "disagree": 0}}, "DD-r²SCAN against HSE06": {"on_each_member's_sign": {"agree": 6, "disagree": 0}, "on_each_pair's_order": {"agree": 15, "disagree": 0}, "mean_difference": -0.483, "mean_absolute_difference_as_percent_of_the_mean_size": 2.7, "mean_absolute_difference_in_changes_between_members_as_percent_of_their_mean_size": 3.0}, "r²SCAN against HSE06": {"on_each_member's_sign": {"agree": 6, "disagree": 0}, "on_each_pair's_order": {"agree": 15, "disagree": 0}, "mean_difference": -0.367, "mean_absolute_difference_as_percent_of_the_mean_size": 2.1, "mean_absolute_difference_in_changes_between_members_as_percent_of_their_mean_size": 3.2}}}]}